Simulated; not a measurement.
{"property": "how strain changes a point defect's energies", "host": "wurtzite AlN", "formula": "AlN", "defect": "Ru on a site of Al", "symbol": "Ru_Al", "method": "Plane-wave PAW DFT, in a supercell of 300 sites with one k-point at Γ, Gaussian smearing of 0.01 eV and no symmetry, at 0 K and without vibrations, dispersion or spin–orbit coupling. Each charge starts from its own lowest site, structure and spin, which a search of many sites, rebonded shapes and random moves had found in r²SCAN and HSE06, without strain. HSE06 relaxed the atoms to 0.005 eV/Å without strain, and to 0.01 at each strain of the series. DD-r²SCAN and r²SCAN each moved the atoms again, without strain. Each method has its own lattice and elastic constants, and its cutoff's middle is 510 eV in HSE06, 570 eV in DD-r²SCAN and 570 eV in r²SCAN. DD-r²SCAN is a dielectric-dependent global hybrid on r²SCAN, whose 23.6% of exact exchange is the inverse of r²SCAN's optical permittivity. G₀W₀ gives only the slope of the host's gap, on r²SCAN's orbitals and lattice and among 6×6×2 k-points, and warned that its gap or screening isn't converged. Each relaxed cell was searched for lower electronic states, with an open shell's net spin held. A strained one starts from the unstrained structure and magnetic order, so another form may come lower under strain. Dipoles come from the stress less the perfect supercell's, averaged over the defect's own symmetry. Charged formation energies have Kumagai and Oba's correction, with r²SCAN's static permittivity and its slope in the strain. Their dipoles take the band edge's own slope, in place of the program's estimated offset.", "known_error": "Against measurements, and as a share of their mean size, HSE06 missed the volumes of 12 dopants in Si, Ge, GaAs and diamond by 20% on average, the pressure shifts of 16 levels in Si, Ge, GaAs and InP by 19%, and the traceless dipoles of 6 defects in Si and diamond by 26%, with every clear sign right. Most of those levels' shifts are largely the band's own. No other host was checked, and so no oxide or nitride.", "definitions": "Strain and stress are positive in tension. The conventional cell's a lies along x and its b in the plane of x and y, and tensors are listed as xx, yy, zz, yz, xz and xy. The elastic dipole is minus the formation energy's slope in the strain, with the atoms' chemical potentials fixed. The relaxation volume is that energy's slope in the pressure, where 1 Å³ is 6.24 meV/GPa. It's the crystal's change of volume at a fixed number of sites. An atom's listed neighbours are only its nearest, and may leave out bonds that are over about a tenth longer. A charged defect's values depend on where its electrons go, and have the Fermi level tied to the valence band's top unless they name the conduction band. Where a strain splits either edge, dipoles and slopes take its mean, while the series takes the highest valence state and the lowest conduction one. Under biaxial strain the crystal is a film on the named plane with a free face, and under uniaxial stress a bar along the named direction with free sides, both by linear elasticity. Planes or directions that are alike in HSE06 are listed apart where another method tells them apart. They may be alike only by chance. Otherwise that method's state has less symmetry, or a slight distortion was averaged away in HSE06, and then which of them is singled out is arbitrary. Slopes are for the printed orientation under each equivalent plane or direction. The series takes at each sign the one that lowers the energy most, as if the defect could turn. Each charge is oriented and turned by itself, so the difference of two charges' printed slopes needn't be a level's. The values hold only for the printed form and its copies under the host's symmetry. Any form on an unlike site or along an unlike bond (basal instead of along c, or the reverse) wasn't strained, though it can lie close in energy and have slopes of the other sign.", "notes": ["At the charge -1: Another spin lay close in the search, so the spin is uncertain.", "By the search it can also take the charge -2 and +2, at which it wasn't strained."], "host_crystal": {"space_group": "P6_3mc", "a_b_c_Å": {"HSE06": [3.105, 3.105, 4.968], "DD-r²SCAN": [3.094, 3.094, 4.951], "r²SCAN": [3.107, 3.107, 4.979]}, "volume_per_atom_Å3": {"HSE06": 10.37, "DD-r²SCAN": 10.26, "r²SCAN": 10.41}, "bulk_modulus_GPa": {"HSE06": 212, "DD-r²SCAN": 220, "r²SCAN": 210}, "elastic_constants_in_HSE06_GPa": {"C11": 406, "C12": 140, "C13": 110, "C33": 381, "C44": 123, "C66": 133}, "band_gap_eV": {"HSE06": 5.62, "DD-r²SCAN": 6.79, "r²SCAN": 4.91}, "gap_under_pressure_meV_per_GPa": {"HSE06": 43.7, "DD-r²SCAN": 43.8, "r²SCAN": 42.1, "G₀W₀": 47.5}, "dipole_to_add_per_unit_charge_for_the_conduction_band_in_HSE06_eV": [12.2, 12.2, 4.4, 0.0, 0.0, 0.0]}, "states": [{"charge": 1, "net_spin_μB": 0, "structure_in_HSE06": {"point_group_within_0.1_Å": "3m", "in_words": "One Ru has 4 N at 1.93 to 2.04 Å, and lies 0.18 Å from a site of Al, which in the perfect crystal has 4 neighbours at a mean 1.89 Å.", "nearest_atoms_Å": ["Ru 0.00 0.00 0.00", "N 1.63 -0.94 -0.44", "N -1.63 -0.94 -0.44", "N 0.00 1.88 -0.44", "N 0.00 0.00 2.04"]}, "Bader_charges_and_volumes_in_HSE06": "Ru +1.30 e and 13.0 Å³; the perfect host's Al +2.48 e and 3.7 Å³; the perfect host's N -2.48 e and 17.0 Å³", "elastic_dipole_eV": {"HSE06": [2.8, 2.8, 7.4, 0.0, 0.0, 0.0], "DD-r²SCAN": [3.1, 3.1, 7.6, 0.0, 0.0, 0.0], "r²SCAN": [3.2, 3.2, 8.0, 0.0, 0.0, 0.0]}, "relaxation_volume_Å3": {"HSE06": 3.4, "DD-r²SCAN": 3.5, "r²SCAN": 3.8}, "relaxation_volume_with_the_Fermi_level_at_the_conduction_band_Å3": {"HSE06": 10.4, "DD-r²SCAN": 10.5, "r²SCAN": 10.6}, "slopes_of_the_formation_energy": {"meV_per_%_of_biaxial_strain": {"(0 0 1)": {"HSE06": -14, "DD-r²SCAN": -20, "r²SCAN": -20}}, "meV_per_%_of_strain_under_uniaxial_stress": {"[1 0 0], [1 1 0], [0 1 0]": {"HSE06": -5, "DD-r²SCAN": -7, "r²SCAN": -7}}}}, {"charge": 0, "net_spin_μB": 1, "structure_in_HSE06": {"point_group_within_0.04_Å": "m", "in_words": "One Ru has 4 N at 2.01 to 2.10 Å and 1 Al at 2.90 Å, and lies 0.23 Å from a site of Al, which in the perfect crystal has 4 neighbours at a mean 1.89 Å. The largest moments, in μB, are 0.67 on Ru.", "nearest_atoms_Å": ["Ru 0.00 0.00 0.00", "N 0.00 -1.98 -0.40", "N 1.66 1.07 -0.39", "N -1.66 1.07 -0.39", "N 0.00 0.04 2.10", "Al 0.00 -1.80 -2.27"]}, "Bader_charges_and_volumes_in_HSE06": "Ru +1.07 e and 14.3 Å³", "elastic_dipole_eV": {"HSE06": [6.1, 11.8, 0.3, -0.3, 0.0, 0.0], "DD-r²SCAN": [8.4, 11.3, 0.7, -0.1, -0.1, -2.5], "r²SCAN": [6.5, 12.0, 0.8, -0.3, 0.0, 0.0]}, "relaxation_volume_Å3": {"HSE06": 4.3, "DD-r²SCAN": 4.7, "r²SCAN": 4.6}, "slopes_of_the_formation_energy": {"meV_per_%_of_biaxial_strain": {"(0 0 1)": {"HSE06": -178, "DD-r²SCAN": -194, "r²SCAN": -181}}, "meV_per_%_of_strain_under_uniaxial_stress": {"[1 0 0]": {"HSE06": -26, "DD-r²SCAN": -50, "r²SCAN": -29}, "[1 1 0]": {"HSE06": -82, "DD-r²SCAN": -50, "r²SCAN": -82}, "[0 1 0]": {"HSE06": -82, "DD-r²SCAN": -106, "r²SCAN": -82}}}}, {"charge": -1, "net_spin_μB": 2, "structure_in_HSE06": {"point_group_within_0.04_Å": "3m", "in_words": "One Ru has 4 N at 2.11 to 2.13 Å and 3 Al at 2.91 Å, and lies 0.22 Å from a site of Al, which in the perfect crystal has 4 neighbours at a mean 1.89 Å. The largest moments, in μB, are 1.41 on Ru.", "nearest_atoms_Å": ["Ru 0.00 0.00 0.00", "N -1.79 -1.04 -0.41", "N 0.00 2.07 -0.41", "N 1.79 -1.04 -0.41", "N 0.00 0.00 2.13", "Al 1.60 -0.93 -2.24", "Al -1.60 -0.93 -2.24", "Al 0.00 1.85 -2.24"]}, "Bader_charges_and_volumes_in_HSE06": "Ru +0.79 e and 15.8 Å³", "elastic_dipole_eV": {"HSE06": [16.4, 16.4, -4.5, 0.0, 0.0, 0.0], "DD-r²SCAN": [17.5, 17.5, -3.9, 0.0, 0.0, 0.0], "r²SCAN": [16.2, 16.2, -4.2, 0.0, 0.0, 0.0]}, "relaxation_volume_Å3": {"HSE06": 6.5, "DD-r²SCAN": 6.9, "r²SCAN": 6.5}, "relaxation_volume_with_the_Fermi_level_at_the_conduction_band_Å3": {"HSE06": -0.5, "DD-r²SCAN": -0.2, "r²SCAN": -0.2}, "slopes_of_the_formation_energy": {"meV_per_%_of_biaxial_strain": {"(0 0 1)": {"HSE06": -353, "DD-r²SCAN": -372, "r²SCAN": -348}}, "meV_per_%_of_strain_under_uniaxial_stress": {"[1 0 0], [1 1 0], [0 1 0]": {"HSE06": -125, "DD-r²SCAN": -132, "r²SCAN": -124}}}}], "levels": [{"transition": "(+1/0)", "above_the_valence_band_eV": {"HSE06": 2.78, "DD-r²SCAN": 3.17, "r²SCAN": 2.32}, "growth_of_its_distance_from_the_valence_band_meV_per_GPa": {"HSE06": 6, "DD-r²SCAN": 7, "r²SCAN": 5}, "growth_of_its_distance_from_the_conduction_band_meV_per_GPa": {"HSE06": 38, "DD-r²SCAN": 36, "r²SCAN": 37}}, {"transition": "(0/-1)", "above_the_valence_band_eV": {"HSE06": 3.48, "DD-r²SCAN": 3.96, "r²SCAN": 3.04}, "growth_of_its_distance_from_the_valence_band_meV_per_GPa": {"HSE06": 13, "DD-r²SCAN": 14, "r²SCAN": 12}, "growth_of_its_distance_from_the_conduction_band_meV_per_GPa": {"HSE06": 30, "DD-r²SCAN": 30, "r²SCAN": 30}}], "agreement_of_the_methods": "Each of the defect's volumes and slopes has 3 methods. Of the 15 that aren't close to zero, they agree on every sign, and their range is a median 8% of the largest size. They agree on the order of the charges' volumes.", "series_in_HSE06": {"hydrostatic_pressure": {"volume_change_%": [-1.5, 0.0, 1.5], "pressure_GPa": [3.27, 0.0, -3.08], "band_gap_eV": [5.761, 5.623, 5.485], "charge_+1": {"change_in_formation_energy_meV": [69, 0, -67], "the_same_at_the_conduction_band_meV": [207, 0, -205], "mean_distance_from_Ru_to_its_4_nearest_N_Å": [1.951, 1.956, 1.961]}, "charge_0": {"change_in_formation_energy_meV": [86, 0, -85], "mean_distance_from_Ru_to_its_4_nearest_N_Å": [2.028, 2.035, 2.042]}, "charge_-1": {"change_in_formation_energy_meV": [127, 0, -127], "mean_distance_from_Ru_to_its_4_nearest_N_Å": [2.109, 2.118, 2.126]}, "(+1/0)_above_the_valence_band_eV": [2.793, 2.776, 2.758], "(0/-1)_above_the_valence_band_eV": [3.521, 3.48, 3.439]}, "biaxial_strain_on_(0 0 1)": {"strain_%": [-2.0, -1.0, 0.0, 1.0, 2.0], "stress_GPa": [-10.51, -5.05, 0.0, 4.65, 8.92], "volume_change_per_unit_strain": 1.42, "band_gap_eV": [6.014, 5.84, 5.623, 5.405, 5.189], "rise_of_the_valence_top_beyond_its_mean_slope_meV": [28, -2, 0, -4, -15], "charge_+1": {"change_in_formation_energy_meV": [50, 11, 0, -18, -42], "the_same_at_the_conduction_band_meV": [441, 228, 0, -236, -476], "mean_distance_from_Ru_to_its_4_nearest_N_Å": [1.939, 1.947, 1.956, 1.964, 1.972]}, "charge_0": {"change_in_formation_energy_meV": [353, 178, 0, -177, -350], "mean_distance_from_Ru_to_its_4_nearest_N_Å": [2.012, 2.024, 2.035, 2.045, 2.055]}, "charge_-1": {"change_in_formation_energy_meV": [643, 350, 0, -350, -692], "mean_distance_from_Ru_to_its_4_nearest_N_Å": [2.085, 2.102, 2.118, 2.132, 2.145]}, "(+1/0)_above_the_valence_band_eV": [3.08, 2.944, 2.776, 2.618, 2.469], "(0/-1)_above_the_valence_band_eV": [3.77, 3.652, 3.48, 3.307, 3.139]}, "uniaxial_stress_along_[1 0 0]_unless_another_is_named": {"strain_%": [-1.0, 0.0, 1.0], "stress_GPa": [-3.53, 0.0, 3.35], "volume_change_per_unit_strain": 0.51, "band_gap_eV": [5.698, 5.623, 5.544], "charge_+1": {"change_in_formation_energy_meV": [4, 0, -7], "the_same_at_the_conduction_band_meV": [79, 0, -85], "mean_distance_from_Ru_to_its_4_nearest_N_Å": [1.953, 1.956, 1.959]}, "charge_0": {"direction": ["[1 0 0]", null, "[1 1 0]"], "change_in_formation_energy_meV": [24, 0, -102], "mean_distance_from_Ru_to_its_4_nearest_N_Å": [2.031, 2.035, 2.039]}, "charge_-1": {"change_in_formation_energy_meV": [120, 0, -129], "mean_distance_from_Ru_to_its_4_nearest_N_Å": [2.112, 2.118, 2.123]}, "(+1/0)_above_the_valence_band_eV": [2.797, 2.776, 2.681], "(0/-1)_above_the_valence_band_eV": [3.577, 3.48, 3.454]}}, "run_times": ["HSE06 relaxation and search for lower states of the perfect supercell, in the DFT code (300 atoms): 30 s on one H100.", "HSE06 relaxation and search for lower states, in the DFT code, 3 runs (300 atoms): 36 to 92 s each on one H200.", "HSE06 relaxations and searches for lower states under strain of the perfect supercell, in the DFT code, 4 runs (300 atoms): 50 to 97 s each on one H200.", "HSE06 relaxations and searches for lower states under strain, in the DFT code, 3 runs (300 atoms): 263 to 395 s each on one H200.", "DD-r²SCAN relaxation and search for lower states of the perfect supercell, in the DFT code (300 atoms): 43 s on one H200.", "DD-r²SCAN relaxation and search for lower states, in the DFT code, 3 runs (300 atoms): 62 to 141 s each on one H200.", "r²SCAN relaxation and search for lower states of the perfect supercell, in the DFT code (300 atoms): 66 s on 16 vCPUs (AMD EPYC).", "r²SCAN relaxation and search for lower states, in the DFT code, 3 runs (300 atoms): 192 to 529 s each on 16 vCPUs (AMD EPYC, Intel Xeon)."]}